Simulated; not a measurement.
{"formula": "RaCrTeO6", "space_group": "C2", "property": "band gap", "method": {"name": "HSE06, without phonons or spin–orbit coupling, but for the values that name the coupling", "program": "dft", "known_error": "In our tests on 44 magnetic insulators of 3d metals, HSE06 missed the measured gap, mostly an edge of absorption, by 0.7 eV on average, and was usually too wide."}, "notes": ["Whether the gap is direct is judged in the zone of the magnetic cell, which is twice as large as the crystal's primitive cell and folds its bands.", "Excitations within a partly filled d shell can absorb light far below this gap.", "That is with the moments along c, and is only an estimate, since a magnet's band edges may be other states in the two methods.", "The remaining notes are on the crystal's structure and ground state.", "Nearly all the compounds of Ra from which the hull is built are copies of like elements' compounds, so a missing competing phase is likelier than usual.", "r²SCAN can choose the wrong magnetic order, or give one to a crystal that really has none."], "structure": {"cell": {"a": 5.231, "b": 8.843, "c": 5.957, "beta": 91.23}, "sites": [["Ra", "2a", 0, 0, 0], ["Cr", "2b", 0, 0.6733, 0.5], ["Te", "2b", 0, 0.3316, 0.5], ["O", "4c", 0.105, 0.4995, 0.6839], ["O", "4c", 0.1962, 0.1942, 0.6844], ["O", "4c", 0.1969, 0.7973, 0.6843]], "relaxed_in": "r²SCAN", "starting_structure": "a guess, made by putting other elements into another crystal's structure, with its cell estimated from like compounds, by learned potentials and a fit to DFT's volumes"}, "values": {"band_gap_eV": 2.86, "gap_type": "direct", "least_direct_gap_eV": 2.86, "band_gap_with_spin_orbit_eV": 2.85}, "ground_state": {"method": "r²SCAN", "program": "dft", "energy_above_hull_meV_per_atom": 46, "band_gap_eV": 0.91, "band_gap_with_spin_orbit_eV": 0.91, "magnetic_order": "antiferromagnetic"}, "notes_on_the_results": {"notes": ["The gap with spin–orbit coupling is HSE06's, less the 0.01 eV that the coupling takes from the gap in r²SCAN on this structure."]}, "run_times": {"this_property": ["HSE06 single point with band energies (18 atoms, 24 k-points, bands at 5 k-points, spin-polarised): 87 s on 32 vCPUs (Intel Xeon)."]}}